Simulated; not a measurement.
{"formula": "Gd4CoAt5", "space_group": "P-1", "property": "orbital make-up of the electronic states", "method": {"name": "r²SCAN+rVV10, with Löwdin's projections of the states", "program": "our DFT code", "known_error": "In our tests on 61 crystals, our DFT code and VASP agreed within 0.05 eV on a centre and 1 point on a share nine times in ten, but another choice of orbitals often changes a share by 10 to 60% of itself, and typically moves a centre by 0.1 eV, or by 0.3 for an early metal's d and 0.7 for a metal's p."}, "notes": ["Our DFT code projects the states on free atoms' orbitals, made orthogonal by Löwdin's method, and our own script averages over energy, so counts and shares are approximate.", "A shell's centre is the mean energy of the middle 80% of its filled states, over all its element's atoms, and its marks are the means around their 10% and 90% points. Its count includes its share of the bonds, so a formally empty shell has one too.", "r²SCAN puts Gd's filled 4f states about 3 eV too high, and its empty ones too low.", "Energies are from the Fermi level, and states are counted down to −12 eV, or −17 for Gd 5d and At 6p. A shell may have gaps between its marks, so its centre is a mean and needn't be a level. Weight in a distant band can pull a mark far out, and the centre too.", "Densities of states are of both spins, and are converged to about 5%, except beside narrow peaks and in dips. Those at the Fermi level are averaged over about 0.1 eV, so beside a steep edge they take in its tail.", "The rest of the states lies in shells that aren't named, such as most elements' outer s, or in no orbital, as between the atoms. Most metals' empty p shells aren't projected on, so their neighbours' counts and shares take in part of that weight.", "The d shell of Gd is wide enough to take in part of the neighbours' states, so its weight in the filled states and at the Fermi level can be too high.", "These states are calculated without spin–orbit coupling, which would split At 6p and Gd 4f.", "The remaining notes are on the crystal's structure and ground state.", "Nearly all the compounds of At from which the hull is built are copies of like elements' compounds, so a missing competing phase is likelier than usual.", "Spin–orbit coupling, left out unless a result names it, is strong in At. In our r²SCAN tests it raised four astatides' formation energies by 0.2 eV per At atom, lowered KAtF₄'s by as much, and narrowed the astatides' gaps by up to 0.9 eV.", "r²SCAN+rVV10 can give a metal moments that are too large, or that the real one lacks, and can choose the wrong order."], "caution": "The crystal's structure or ground state is in some doubt; see the notes after the results.", "values": {"filled_shells": {"Gd 5d": {"electrons_per_atom": 2.1, "centre_eV": -2.48, "lower_mark_eV": -6.7, "upper_mark_eV": -0.5}, "Gd 4f": {"electrons_per_atom": 7.1, "centre_eV": -5.91, "lower_mark_eV": -6.1, "upper_mark_eV": -5.7}, "Co 3d": {"electrons_per_atom": 7.8, "centre_eV": -2.08, "lower_mark_eV": -2.8, "upper_mark_eV": -1.2}, "At 6p": {"electrons_per_atom": 5.2, "centre_eV": -4.08, "lower_mark_eV": -5.3, "upper_mark_eV": -2.9}}, "states_at_the_fermi_level_per_eV_per_atom": 0.14, "mean_states_per_eV_per_atom_in_ranges_from_the_fermi_level": {"−1.5 to 0 eV": 0.4, "−0.3 to 0 eV": 0.28, "0 to 0.3 eV": 0.19, "0 to 1.5 eV": 2.08}, "shares_at_the_fermi_level_percent": {"Gd 5d": 75, "At 6p": 8, "Gd 4f": 5, "Co 3d": 1, "the rest": 12}, "states_at_the_fermi_level_per_eV_per_atom_of_its_element": {"Gd 5d": 0.26, "Gd 4f": 0.017, "Co 3d": 0.011, "At 6p": 0.021}}, "structure": {"cell": {"a": 4.228, "b": 8.993, "c": 9.883, "alpha": 102.69, "beta": 102.18, "gamma": 91.17}, "sites": [["Gd", "2i", 0.1342, 0.0681, 0.2696], ["Gd", "2i", 0.472, 0.2037, 0.0004], ["Co", "1a", 0, 0, 0], ["At", "1c", 0, 0.5, 0], ["At", "2i", 0.3206, 0.6529, 0.6585], ["At", "2i", 0.3363, 0.1772, 0.6518]], "relaxed_in": "r²SCAN+rVV10", "starting_structure": "a guess, made by putting other elements into another crystal's structure, with its cell estimated from like compounds, by learned potentials and a fit to DFT's volumes"}, "ground_state": {"method": "r²SCAN+rVV10", "program": "our DFT code", "energy_above_hull_meV_per_atom": 0, "magnetic_order": "antiferromagnetic", "kind_of_order_is_decided_in_this_method": false}, "notes_on_the_results": {"notes": ["Within 1.5 eV of the Fermi level the density of states, per eV and atom and averaged over about 0.1 eV, is highest (5.61) at +1.40 eV. Within 1.5 eV of the Fermi level it is lowest (0.037) at −0.45 eV.", "The remaining notes are on the crystal's structure and ground state.", "The crystal's relaxation began in space group C2/m with 10 atoms in the primitive cell, and didn't keep that symmetry.", "The magnetic order is undecided, since the lowest states are too close to rank with confidence.", "Against the structure on which the magnetic orders were first compared, the lowest one's relaxation strains the crystal by up to 1.1% and shifts atoms by up to 0.12 Å.", "The ground state's bands, in r²SCAN+rVV10, touch or overlap only slightly, and that functional can close a real gap."]}, "run_times": {"this_property": ["Our DFT code, r²SCAN+rVV10 single point with density of states (20 atoms, 80 k-points, 448-point k-mesh for the density of states, spin-polarised): 8.9 min on 16 vCPUs (Intel Xeon)."]}}